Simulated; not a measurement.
{"material": "amorphous Si₉₅Y₅ oxynitride with 24% N", "family": "silicate, aluminate and oxynitride glasses", "design": {"Al": 0, "Mg": 0, "Sr": 0, "La": 0, "Y": 5, "Sc": 0, "Ta": 0, "Ti": 0, "nitrogen": 24}, "nominal_atomic_percent": {"Si": 34.38, "Y": 1.81, "O": 48.5, "N": 15.31}, "method": "One small cell of this glass, which a learned potential quenched from the melt. r²SCAN in the DFT code relaxed the atoms without spin, in a cell whose volume the potential had set, and HSE06 was run on the result. A gap lies between a cell's highest filled and lowest empty levels at Γ, so tail and defect states count. The formation energy is from the elements' crystals and O₂ and N₂ molecules, with no correction. The quench is many orders of magnitude faster than any real melt's, and the glass has no hydrogen or pores, so a deposited film may be denser or lighter. This composition may crystallise, unmix or lose nitrogen when it is really melted.", "check_against_measurements": "None of these values has been checked against measurements.", "atoms_in_the_cell": {"N": 12, "O": 39, "Si": 27, "Y": 2}, "shows_crystalline_order": false, "formation_energy_ev_per_atom": -2.429, "r2scan_gap_ev": 4.083, "hse06_gap_ev": 5.084, "relaxation": {"converged": true, "steps": 6, "energy_change_ev": -0.079, "largest_force_left_ev_per_angstrom": 0.042}, "structure_from_the_learned_potential": {"cubic_cell_side_angstrom": 10.252, "positions_angstrom": {"N": [[4.322, 9.865, 0.401], [3.487, 2.46, 1.467], [8.947, 5.866, 6.892], [4.98, 4.84, 0.532], [1.133, 2.323, 8.302], [4.906, 6.904, 5.735], [0.72, 0.134, 3.946], [2.754, 1.847, 5.293], [10.168, 2.427, 5.528], [4.543, 9.703, 6.339], [1.404, 9.752, 8.122], [4.73, 2.384, 6.704]], "O": [[1.199, 3.644, 0.553], [3.02, 4.703, 6.098], [8.37, 7.216, 4.847], [5.511, 8.567, 8.656], [1.424, 7.77, 2.752], [7.179, 2.713, 4.714], [7.107, 9.623, 0.37], [9.249, 5.452, 9.743], [2.838, 8.723, 4.644], [6.814, 6.16, 9.249], [2.2, 5.029, 2.59], [0.909, 4.93, 8.314], [8.363, 9.777, 4.317], [6.202, 0.749, 8.034], [8.845, 4.553, 4.415], [9.658, 8.779, 6.566], [3.035, 6.556, 9.772], [5.649, 7.484, 0.871], [7.485, 5.528, 1.455], [9.291, 9.231, 9.287], [2.828, 10.131, 2.51], [4.689, 3.654, 4.363], [2.889, 7.406, 6.973], [5.43, 2.487, 9.722], [4.64, 5.527, 7.983], [0.565, 6.126, 4.575], [10.085, 5.746, 2.032], [9.289, 10.049, 1.73], [9.272, 0.85, 7.543], [3.551, 1.02, 8.531], [3.13, 3.907, 9.119], [5.206, 1.108, 4.263], [1.322, 2.679, 3.14], [9.019, 1.892, 3.246], [1.897, 0.716, 0.2], [6.016, 2.798, 2.207], [8.83, 7.655, 0.954], [9.029, 3.447, 7.908], [7.115, 8.799, 6.579]], "Si": [[1.224, 1.751, 4.498], [5.005, 3.139, 0.937], [1.888, 9.207, 3.427], [3.85, 8.233, 5.767], [4.268, 1.003, 5.616], [8.43, 8.702, 5.523], [1.529, 3.723, 9.202], [9.319, 5.884, 5.237], [8.794, 2.93, 4.507], [5.82, 2.582, 3.823], [10.005, 9.681, 7.889], [5.897, 9.576, 7.389], [5.66, 8.95, 0.148], [3.248, 0.677, 1.165], [6.256, 5.996, 0.49], [1.058, 6.169, 2.998], [9.389, 0.302, 3.273], [1.938, 0.928, 8.816], [3.716, 3.304, 5.655], [9.981, 2.279, 7.271], [8.661, 9.174, 0.511], [3.797, 6.019, 6.652], [8.949, 6.056, 0.953], [3.928, 5.268, 9.494], [9.524, 5.001, 8.198], [4.967, 1.821, 8.31], [2.081, 3.471, 1.947]], "Y": [[3.024, 8.52, 9.039], [6.751, 6.498, 7.215]]}}, "structure_relaxed_by_dft": {"cubic_cell_side_angstrom": 10.252, "positions_angstrom": {"N": [[4.343, 9.863, 0.421], [3.487, 2.462, 1.468], [8.965, 5.883, 6.9], [4.99, 4.838, 0.518], [1.124, 2.32, 8.32], [4.901, 6.9, 5.706], [0.709, 0.129, 3.947], [2.75, 1.849, 5.302], [10.157, 2.428, 5.523], [4.527, 9.702, 6.351], [1.397, 9.766, 8.086], [4.733, 2.397, 6.723]], "O": [[1.208, 3.634, 0.564], [3.014, 4.704, 6.121], [8.373, 7.217, 4.835], [5.501, 8.553, 8.659], [1.421, 7.781, 2.724], [7.176, 2.725, 4.712], [7.122, 9.625, 0.372], [9.244, 5.434, 9.743], [2.824, 8.727, 4.647], [6.827, 6.166, 9.243], [2.207, 5.036, 2.583], [0.922, 4.927, 8.332], [8.354, 9.785, 4.308], [6.194, 0.733, 8.032], [8.848, 4.554, 4.43], [9.643, 8.786, 6.548], [3.041, 6.556, 9.784], [5.663, 7.479, 0.864], [7.484, 5.516, 1.452], [9.294, 9.226, 9.268], [2.83, 10.145, 2.514], [4.678, 3.664, 4.384], [2.88, 7.415, 6.983], [5.43, 2.472, 9.731], [4.639, 5.552, 7.979], [0.57, 6.141, 4.556], [10.079, 5.731, 2.032], [9.305, 10.032, 1.727], [9.276, 0.861, 7.527], [3.55, 0.995, 8.526], [3.137, 3.902, 9.131], [5.196, 1.116, 4.28], [1.335, 2.679, 3.147], [9.02, 1.897, 3.234], [1.927, 0.651, 0.181], [6.006, 2.808, 2.221], [8.826, 7.644, 0.936], [9.039, 3.457, 7.892], [7.101, 8.795, 6.572]], "Si": [[1.22, 1.746, 4.499], [5.002, 3.145, 0.939], [1.89, 9.209, 3.418], [3.838, 8.229, 5.767], [4.265, 1.009, 5.637], [8.42, 8.701, 5.505], [1.535, 3.716, 9.214], [9.334, 5.898, 5.241], [8.789, 2.932, 4.498], [5.804, 2.59, 3.838], [9.997, 9.689, 7.869], [5.89, 9.559, 7.395], [5.678, 8.952, 0.171], [3.262, 0.675, 1.165], [6.265, 5.998, 0.49], [1.059, 6.172, 2.979], [9.382, 0.304, 3.261], [1.938, 0.923, 8.8], [3.709, 3.312, 5.673], [9.984, 2.288, 7.271], [8.667, 9.165, 0.502], [3.79, 6.035, 6.65], [8.94, 6.044, 0.947], [3.925, 5.271, 9.491], [9.544, 5.004, 8.203], [4.962, 1.803, 8.326], [2.089, 3.476, 1.954]], "Y": [[3.015, 8.535, 9.08], [6.739, 6.492, 7.215]]}}, "run_times": ["a learned potential's quench at 7 K/ps in LAMMPS, 4 melts to a run, 4 runs (398 atoms): 3,348 to 3,700 s each on 4 vCPUs (Intel Xeon).", "a learned potential's quench of 6 small cells in LAMMPS (80 atoms): 256 s on 4 vCPUs (AMD EPYC).", "r²SCAN relaxation, 6 runs (80 to 83 atoms): 33 to 58 s each on 16 vCPUs (Intel Xeon).", "r²SCAN single point, 6 runs (80 to 83 atoms): 5 to 13 s each on 16 vCPUs (AMD EPYC, Intel Xeon).", "HSE06 single point, 6 runs (80 to 83 atoms): 18 to 51 s each on 16 vCPUs (Intel Xeon)."]}